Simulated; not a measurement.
{"series": "Pairs of Nb on a site of Zr with a defect between the sites in monoclinic ZrO2, at the charge -1", "what_changes": "the partner", "about": "These values are gathered from the members' own records, and the series may have further members that aren't given here. A pair of members is compared in the methods that have both. The methods disagree on it if two put it in opposite orders, each by more than any stated margin, and it's otherwise too close to tell if one is within that margin. Signs are counted likewise. A percentage is null where the mean size is within the margin. Agreement between methods doesn't show that they're right.", "quantities": [{"quantity": "the relaxation volume with the Fermi level tied to the valence band's edge, in Å³", "methods_and_checks": ["Plane-wave PAW DFT, from supercells' stresses, with each method on its own lattice. Against measurements, and as a share of their mean size, HSE06 missed the volumes of 12 dopants in Si, Ge, GaAs and diamond by 20% on average, the pressure shifts of 16 levels in Si, Ge, GaAs and InP by 19%, and the traceless dipoles of 6 defects in Si and diamond by 26%, with every clear sign right. Most of those levels' shifts are largely the band's own. No other host was checked, and so no oxide or nitride."], "members": [{"member": "an interstitial H", "HSE06": -0.2, "DD-r²SCAN": 1.1, "r²SCAN": 1.2}, {"member": "an interstitial O", "HSE06": -3.4, "DD-r²SCAN": -2.6, "r²SCAN": -2.1}], "agreement": {"margin": 0.7, "all methods": {"on_each_member's_sign": {"agree": 1, "disagree": 0, "too_close_to_tell": 1}, "on_each_pair's_order": {"agree": 1, "disagree": 0}}, "DD-r²SCAN against HSE06": {"on_each_member's_sign": {"agree": 1, "disagree": 0, "too_close_to_tell": 1}, "on_each_pair's_order": {"agree": 1, "disagree": 0}, "mean_difference": 1.05, "mean_absolute_difference_as_percent_of_the_mean_size": 58.3, "mean_absolute_difference_in_changes_between_members_as_percent_of_their_mean_size": 15.6}, "r²SCAN against HSE06": {"on_each_member's_sign": {"agree": 1, "disagree": 0, "too_close_to_tell": 1}, "on_each_pair's_order": {"agree": 1, "disagree": 0}, "mean_difference": 1.35, "mean_absolute_difference_as_percent_of_the_mean_size": 75.0, "mean_absolute_difference_in_changes_between_members_as_percent_of_their_mean_size": 3.1}}}]}